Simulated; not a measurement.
{"series": "Substitutional Co at the prismatic ⟨a⟩ edge dislocation in hcp elements", "what_changes": "the host", "about": "These values are gathered from the members' own records, and the series may have further members that aren't given here. A pair of members is compared in the methods that have both. The methods disagree on it if two put it in opposite orders, each by more than any stated margin, and it's otherwise too close to tell if one is within that margin. Signs are counted likewise. A percentage is null where the mean size is within the margin. Agreement between methods doesn't show that they're right.", "quantities": [{"quantity": "the binding energy at the best place found, in eV (positive for attraction)", "methods_and_checks": ["Plane-wave PAW DFT, on periodic arrays of dislocations 1 to 4 nm apart. PBEsol relaxed the structures, or RPBE those of Fe, Co and Ni, and the other methods are single points. This kind of calculation narrowly missed its check against measurements. r²SCAN gave 9 of 13 bindings within a factor of 1.5 (median error 18%), while H in Al, N in Fe, O in Ta and Ag in Al were 36 to 70% too weak. Differences between like cases had 13 of 16 signs right, but a median error of 53%, where 50% was allowed. That covers only the hosts Al, Fe, Ni, Cu, Ag, Ta and W."], "members": [{"member": "Ti"}, {"member": "Zr"}, {"member": "Ru", "PBEsol": 0.6, "r²SCAN": 0.6}]}]}